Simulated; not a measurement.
{"material": "P2₁/c Ca₃WO₆(10-1) on Fd-3m MgAl₂O₄(110)", "family": "junctions of semiconductors and insulators", "design": {"substrate": "MgAl2O4", "film": "Ca3WO6", "fit": 1}, "method": "One abrupt interface between two stoichiometric slabs in vacuum, at 0 K, with the film strained to the substrate. Indices are on the axes of each space group's standard setting. Each crystal was relaxed beforehand in r²SCAN+rVV10 in VASP. The learned potential PET-MAD ranked its faces and endings, and with D3 chose the arrangement, and but for magnetic metals and some other magnets set the film's thinning and inner displacements and each slab's far face, which DFT holds as they are. r²SCAN+rVV10 in our DFT code (PAW, 480 eV, dipole correction) relaxed up to 6 Å on each side of the interface, and the same atoms of each slab alone, for up to three pairs of endings. The values are those of the pair with the highest work of separation less the cost of its two cuts, which is the potential's less what the bare slabs gain in DFT. Band edges are those of the unstrained bulk crystals in HSE06, plus any spin–orbit shift from r²SCAN in VASP, lined up by the atoms' potentials in each slab's middle, and followed to the interface along any field there.", "check_against_measurements": {"summary": "The valence offsets were compared with published measurements on 103 pairs, whatever face was measured, and the conduction offsets on 40, many of them derived from measured gaps. They were 0.91 and 0.93 eV off (root mean square). Half of the valence offsets were within 0.38 eV, but 19 missed by over 1 eV, and the worst by 3.9 eV. Sorted afterwards, those with a face that is said to be made neutral by a partly filled plane, or with a warning of a field, did no better than predicting no change, and those with a gap of over 6 eV were about 1.2 eV off. The work and the dipole are unchecked. About a fifth of the library was added after this comparison: most of its magnets, ordered alloys and semimetals, every crystal of over 24 atoms, and those with Pr, Nd or a noble gas.", "properties": {"valence offset": {"bar": "missed, with a mean error in a change of 0.92 eV, against a bar of 0.35 and 1.76 for predicting no change", "least_change_taken_as_resolved": "0.95 eV"}, "conduction offset": {"bar": "missed, with a mean error in a change of 0.70 eV, against a bar of 0.35 and 1.42 for predicting no change", "least_change_taken_as_resolved": "0.95 eV"}}}, "known_limit": "Our DFT code often warns that a k-mesh, which is shifted off Γ, lacks the crystal's symmetry. For 107 bulk crystals with that warning, the HSE06 gaps were within 0.1 eV of VASP's. Its effect on the slabs is untested.", "warnings": ["Nothing tests how far the two crystals would react in time, or whether this interface could be grown. Other faces, endings or oxygen contents can give very different values."], "caution": "Some of these results are doubtful; see the notes after them.", "substrate": {"formula": "MgAl2O4", "space_group": "Fd-3m", "lattice_lengths_A": [8.062, 8.062, 8.062], "face": "(110)", "cells_in_the_ending": 1, "outer_planes_before_relaxing": "AlO, O at 0.3 Å, Mg₂Al₂O₄ at 1.6 Å, Al₂O₂ at 2.9 Å (the cut goes through a plane of Al₂O₂, and leaves it partly filled, with AlO)", "on_the_relaxed_bare_face": "each element's outermost atom lies at a depth of 0.0 Å for O, 0.3 Å for Al and 1.2 Å for Mg", "hse06_gap_eV": 7.27, "r2scan_rvv10_gap_without_spin_orbit_coupling_eV": 6.22, "spin_orbit_coupling_included": false, "bare_ionisation_energy_eV": 8.0, "bare_electron_affinity_eV": 0.73}, "film": {"formula": "Ca3WO6", "space_group": "P2_1/c", "lattice_lengths_A": [5.518, 5.811, 9.664], "face": "(10-1)", "cells_in_the_ending": 1, "outer_planes_before_relaxing": "O₂, O at 0.5 Å, Ca₃W at 1.2 Å, O₂ at 2.0 Å", "on_the_relaxed_bare_face": "each element's outermost atom lies at a depth of 0.0 Å for O, 0.6 Å for Ca and 1.0 Å for W", "note": "The lattice lengths are the unstrained crystal's, and the bare levels the strained film's.", "hse06_gap_eV": 4.62, "r2scan_rvv10_gap_without_spin_orbit_coupling_eV": 3.63, "spin_orbit_coupling_included": true, "bare_ionisation_energy_eV": 7.25, "bare_electron_affinity_eV": 2.63}, "fit": "1 cell of Ca₃WO₆(10-1) on 1 of MgAl₂O₄(110), with [010] along [1-10], in 46.0 Å² and 168 atoms; the film is strained by +1.2% and −1.9% in the plane and +0.6% along its normal", "values": {"valence_offset_eV": -0.16, "conduction_offset_eV": -2.81, "work_of_separation_J_per_m2": 2.46, "shortest_distance_across_A": 1.85, "interface_dipole_eV": -0.91, "alignment": "staggered (type II), with the lower conduction edge in Ca₃WO₆ and the higher valence edge in MgAl₂O₄"}, "standard_errors": {}, "definitions": {"valence_offset_eV": "The film's valence edge less the substrate's.", "conduction_offset_eV": "The film's conduction edge less the substrate's.", "work_of_separation_J_per_m2": "The energy to part the interface into two relaxed slabs, with the film still strained.", "shortest_distance_across_A": "The shortest distance between an atom of the substrate and one of the film.", "interface_dipole_eV": "How far joining raises the film's levels against the substrate's, from where a common vacuum level puts them."}, "search": ["the learned potential PET-MAD, with D3's dispersion, relaxed 32 placings of 2 pairs of endings, and has a work of separation of 2.52 J/m² for this one", "MgAl₂O₄ ends, before relaxing and in one cell of its face, in AlO, O at 0.3 Å, Mg₂Al₂O₄ at 1.6 Å, Al₂O₂ at 2.9 Å (the cut goes through a plane of Al₂O₂, and leaves it partly filled, with AlO)", "Ca₃WO₆ ends, before relaxing and in one cell of its face, in O₂, O at 0.5 Å, Ca₃W at 1.2 Å, O₂ at 2.0 Å"], "other_endings": ["in the same DFT with Ca₃WO₆ ending in O, O₂ at 0.8 Å, Ca₃W at 1.6 Å, O₂ at 2.3 Å (the cut goes through a plane of O₂, and leaves it partly filled, with O), which ranks 0.56 J/m² behind: valence offset +0.45 eV, conduction offset −2.20 eV, dipole −0.10 eV and work of separation 1.97 J/m², with a bare ionisation energy of 7.45 eV for Ca₃WO₆ and O–Al nearest across (its joined cell's furthest atom, of Ca, moved 1.52 Å; less sure, for a rearranged joined cell and the start of a reaction or of mixing)"], "bonding": "shortest distance across 1.85 Å (O–Al, the film's atom first); contacts within 1.17 times their covalent radii and 0.7 Å of both atoms' shortest: O–Al 6.5 per nm² at 1.85–2.05 Å, W–O 2.2 per nm² at 1.97 Å, O–Mg 2.2 per nm² at 2.07 Å, Ca–O 4.4 per nm² at 2.16–2.27 Å", "structure": {"cell_A": [[5.7, 0.0, 0.0], [0.0, 8.062, 0.0], [0.0, 0.0, 53.76]], "symbols": "O Al O Mg Mg Al Al O O O O O O Al Al O O Mg Mg Al Al O O O O O O Al Al O O Mg Mg Al Al O O O O O O Al Al O O Mg Mg Al Al O O O O O O Al Al O O Mg Mg Al Al O O O O O O Al Al O O Mg Mg Al Al O O O O O O Al Al O O Mg Mg Al Al O O O O O Al O O O O Ca Ca W Ca O O O O O O Ca Ca W Ca O O O O O O Ca Ca W Ca O O O O O O Ca Ca W Ca O O O O O O Ca Ca W Ca O O O O O O Ca Ca W Ca O O O O O O Ca Ca W Ca O O O", "substrate_atoms": 98, "positions_from_the_learned_potential_A": [[3.7, 4.55, 7.33], [3.01, 3.0, 7.66], [2.93, 1.2, 7.53], [2.95, 5.98, 8.53], [5.48, 4.13, 8.58], [1.57, 0.89, 8.81], [4.17, 0.88, 8.95], [4.21, 2.74, 8.99], [4.38, 7.2, 8.84], [1.48, 2.97, 8.59], [1.4, 7.17, 8.74], [2.78, 1.15, 10.15], [0.07, 0.91, 9.87], [0.06, 6.99, 10.02], [2.87, 3.04, 10.29], [2.86, 4.9, 10.28], [0.0, 5.12, 10.25], [0.01, 1.99, 11.53], [2.85, 7.97, 11.64], [4.29, 5.06, 11.57], [1.42, 5.05, 11.56], [1.26, 6.92, 11.56], [1.56, 3.14, 11.59], [4.46, 6.94, 11.58], [4.14, 3.13, 11.64], [5.7, 5.15, 12.84], [2.85, 4.93, 12.84], [2.85, 3.02, 13.0], [5.7, 7.05, 13.0], [0.0, 0.9, 13.15], [2.85, 1.12, 13.15], [2.85, 6.05, 14.42], [5.7, 4.03, 14.42], [1.43, 1.01, 14.42], [4.28, 1.01, 14.42], [4.12, 2.91, 14.42], [4.43, 7.16, 14.42], [1.58, 2.91, 14.42], [1.27, 7.16, 14.42], [2.85, 1.12, 15.69], [5.7, 0.9, 15.69], [0.0, 7.05, 15.85], [2.85, 3.02, 15.85], [2.85, 4.93, 16.0], [5.7, 5.15, 16.0], [5.7, 2.02, 17.27], [2.85, 0.0, 17.27], [4.28, 5.04, 17.27], [1.43, 5.04, 17.27], [1.27, 6.95, 17.27], [1.58, 3.13, 17.27], [4.43, 6.95, 17.27], [4.12, 3.13, 17.27], [0.0, 5.15, 18.54], [2.85, 4.93, 18.54], [2.85, 3.02, 18.7], [0.0, 7.05, 18.7], [5.7, 0.9, 18.85], [2.85, 1.12, 18.85], [2.85, 6.05, 20.12], [0.0, 4.03, 20.12], [1.43, 1.01, 20.12], [4.28, 1.01, 20.12], [4.12, 2.91, 20.12], [4.43, 7.16, 20.12], [1.58, 2.91, 20.12], [1.27, 7.16, 20.12], [2.85, 1.12, 21.39], [0.0, 0.9, 21.39], [0.0, 7.05, 21.55], [2.85, 3.02, 21.55], [2.85, 4.93, 21.7], [0.0, 5.15, 21.7], [0.0, 2.0, 22.99], [2.85, 8.06, 22.99], [4.28, 5.05, 22.97], [1.42, 5.05, 22.97], [1.26, 6.94, 22.96], [1.57, 3.13, 22.93], [4.43, 6.94, 22.98], [4.13, 3.13, 22.95], [5.7, 5.14, 24.28], [2.85, 4.9, 24.21], [2.85, 3.0, 24.31], [5.7, 7.05, 24.47], [5.7, 0.92, 24.59], [2.88, 1.16, 24.53], [2.82, 6.11, 25.69], [0.03, 4.12, 25.94], [1.41, 0.94, 25.84], [4.33, 1.01, 25.84], [4.17, 2.96, 25.84], [4.38, 7.2, 25.82], [1.54, 2.93, 25.71], [1.3, 7.19, 25.74], [2.92, 1.18, 27.03], [2.76, 3.09, 26.97], [2.95, 4.91, 27.21], [4.27, 0.67, 46.43], [3.48, 5.2, 46.32], [2.04, 3.07, 45.89], [4.99, 6.84, 45.6], [2.2, 0.78, 45.73], [2.07, 4.81, 45.26], [4.72, 2.64, 45.63], [1.63, 6.69, 45.17], [0.19, 4.57, 44.87], [0.36, 1.3, 44.19], [2.8, 4.59, 43.62], [3.36, 1.39, 43.73], [4.59, 7.12, 43.34], [1.75, 2.65, 42.74], [4.93, 4.88, 42.75], [4.91, 0.87, 42.77], [2.35, 6.91, 42.6], [5.17, 2.69, 42.11], [0.82, 0.34, 41.78], [1.0, 5.39, 41.48], [3.9, 0.48, 41.16], [3.64, 5.49, 40.88], [2.34, 3.12, 40.59], [5.23, 6.97, 40.05], [2.05, 0.89, 39.96], [2.05, 4.92, 39.96], [4.58, 2.87, 39.86], [1.76, 6.72, 39.31], [0.46, 4.36, 39.03], [0.21, 1.31, 38.75], [3.06, 4.49, 38.39], [3.31, 1.43, 38.1], [4.61, 7.14, 37.82], [1.73, 2.93, 37.27], [4.9, 4.91, 37.18], [4.9, 0.87, 37.18], [2.38, 6.88, 37.09], [5.19, 2.67, 36.54], [0.79, 0.3, 36.25], [1.05, 5.32, 35.97], [3.9, 0.44, 35.61], [3.64, 5.45, 35.33], [2.34, 3.09, 35.04], [5.23, 6.94, 34.5], [2.05, 0.86, 34.4], [2.05, 4.89, 34.4], [4.58, 2.83, 34.31], [1.76, 6.68, 33.76], [0.46, 4.32, 33.48], [0.21, 1.27, 33.19], [3.09, 4.45, 32.85], [3.35, 1.36, 32.52], [4.65, 7.08, 32.19], [1.67, 2.82, 31.88], [4.9, 4.87, 31.54], [4.93, 0.81, 31.59], [2.37, 6.82, 31.58], [5.18, 2.66, 30.99], [0.98, 0.48, 30.91], [1.28, 4.78, 30.61], [4.09, 0.45, 29.92], [3.63, 5.55, 29.7], [2.54, 3.06, 28.81], [5.01, 6.88, 27.99], [1.98, 0.82, 28.94], [1.99, 5.05, 28.93], [4.93, 2.59, 28.78], [1.45, 6.77, 28.76], [0.36, 4.52, 27.92], [0.08, 1.09, 27.26]], "relaxed_positions_A": [[3.7, 4.55, 7.33], [3.01, 3.0, 7.66], [2.93, 1.2, 7.53], [2.95, 5.98, 8.53], [5.48, 4.13, 8.58], [1.57, 0.89, 8.81], [4.17, 0.88, 8.95], [4.21, 2.74, 8.99], [4.38, 7.2, 8.84], [1.48, 2.97, 8.59], [1.4, 7.17, 8.74], [2.78, 1.15, 10.15], [0.07, 0.91, 9.87], [0.06, 6.99, 10.02], [2.87, 3.04, 10.29], [2.86, 4.9, 10.28], [0.0, 5.12, 10.25], [0.01, 1.99, 11.53], [2.85, 7.97, 11.64], [4.29, 5.06, 11.57], [1.42, 5.05, 11.56], [1.26, 6.92, 11.56], [1.56, 3.14, 11.59], [4.46, 6.94, 11.58], [4.14, 3.13, 11.64], [5.7, 5.15, 12.84], [2.85, 4.93, 12.84], [2.85, 3.02, 13.0], [5.7, 7.05, 13.0], [0.0, 0.9, 13.15], [2.85, 1.12, 13.15], [2.85, 6.05, 14.42], [5.7, 4.03, 14.42], [1.43, 1.01, 14.42], [4.28, 1.01, 14.42], [4.12, 2.91, 14.42], [4.43, 7.16, 14.42], [1.58, 2.91, 14.42], [1.27, 7.16, 14.42], [2.85, 1.12, 15.69], [5.7, 0.9, 15.69], [0.0, 7.05, 15.85], [2.85, 3.02, 15.85], [2.85, 4.93, 16.0], [5.7, 5.15, 16.0], [5.7, 2.02, 17.27], [2.85, 0.0, 17.27], [4.28, 5.04, 17.27], [1.43, 5.04, 17.27], [1.27, 6.95, 17.27], [1.58, 3.13, 17.27], [4.43, 6.95, 17.27], [4.12, 3.13, 17.27], [0.0, 5.15, 18.54], [2.85, 4.93, 18.54], [2.85, 3.02, 18.7], [0.0, 7.05, 18.7], [5.7, 0.9, 18.85], [2.85, 1.12, 18.85], [2.85, 6.05, 20.12], [0.0, 4.03, 20.12], [1.43, 1.01, 20.12], [4.28, 1.01, 20.12], [4.12, 2.91, 20.12], [4.43, 7.16, 20.12], [1.58, 2.91, 20.12], [1.27, 7.16, 20.12], [2.85, 1.12, 21.39], [0.0, 0.9, 21.39], [0.0, 7.05, 21.55], [2.85, 3.02, 21.55], [2.85, 4.93, 21.7], [0.0, 5.15, 21.7], [0.0, 2.0, 22.99], [2.85, 8.06, 22.99], [4.28, 5.04, 22.97], [1.42, 5.04, 22.97], [1.26, 6.94, 22.98], [1.57, 3.13, 22.94], [4.43, 6.94, 22.99], [4.13, 3.13, 22.96], [5.69, 5.14, 24.29], [2.85, 4.9, 24.22], [2.84, 3.0, 24.32], [5.7, 7.05, 24.47], [5.7, 0.92, 24.6], [2.87, 1.16, 24.55], [2.81, 6.11, 25.7], [0.02, 4.12, 25.95], [1.41, 0.94, 25.86], [4.32, 1.0, 25.85], [4.17, 2.95, 25.87], [4.37, 7.2, 25.82], [1.54, 2.93, 25.74], [1.28, 7.18, 25.78], [2.92, 1.18, 27.05], [2.76, 3.08, 26.99], [2.98, 4.9, 27.24], [4.29, 0.68, 46.46], [3.51, 5.2, 46.34], [2.06, 3.08, 45.91], [5.02, 6.85, 45.63], [2.22, 0.79, 45.76], [2.1, 4.82, 45.28], [4.75, 2.64, 45.66], [1.65, 6.69, 45.2], [0.21, 4.58, 44.9], [0.38, 1.31, 44.22], [2.82, 4.59, 43.64], [3.39, 1.4, 43.76], [4.61, 7.13, 43.36], [1.77, 2.65, 42.77], [4.95, 4.89, 42.78], [4.93, 0.88, 42.79], [2.38, 6.92, 42.63], [5.2, 2.7, 42.13], [0.84, 0.35, 41.8], [1.02, 5.4, 41.51], [3.92, 0.48, 41.19], [3.67, 5.49, 40.91], [2.37, 3.12, 40.62], [5.25, 6.98, 40.07], [2.08, 0.9, 39.98], [2.07, 4.93, 39.98], [4.6, 2.87, 39.89], [1.78, 6.72, 39.34], [0.48, 4.36, 39.06], [0.23, 1.31, 38.77], [3.08, 4.49, 38.41], [3.33, 1.44, 38.13], [4.63, 7.14, 37.84], [1.75, 2.93, 37.3], [4.92, 4.91, 37.21], [4.92, 0.88, 37.2], [2.4, 6.88, 37.11], [5.22, 2.68, 36.57], [0.82, 0.31, 36.28], [1.07, 5.32, 36.0], [3.92, 0.45, 35.63], [3.67, 5.46, 35.36], [2.37, 3.09, 35.07], [5.25, 6.95, 34.52], [2.08, 0.86, 34.43], [2.07, 4.89, 34.43], [4.6, 2.84, 34.34], [1.78, 6.69, 33.79], [0.48, 4.33, 33.51], [0.23, 1.28, 33.22], [3.12, 4.46, 32.88], [3.37, 1.37, 32.58], [4.66, 7.08, 32.23], [1.69, 2.82, 31.89], [4.93, 4.88, 31.56], [4.94, 0.81, 31.61], [2.4, 6.83, 31.59], [5.19, 2.67, 31.01], [0.99, 0.48, 30.94], [1.31, 4.78, 30.64], [4.07, 0.46, 29.96], [3.65, 5.55, 29.72], [2.54, 3.06, 28.83], [5.04, 6.87, 27.97], [1.97, 0.83, 28.96], [2.01, 5.06, 28.95], [4.92, 2.6, 28.79], [1.47, 6.77, 28.79], [0.37, 4.54, 27.94], [0.08, 1.08, 27.28]], "largest_force_eV_per_A": 0.022}, "notes_on_the_results": {"warnings": ["MgAl₂O₄'s bare levels, and so the dipole, are those of its partly filled plane, and may be far from a real surface's. So may the line-up, where the crystals hardly bond."]}, "run_times": ["structure search with the learned potential PET-MAD and D3 (168 atoms): 429 s on 16 vCPUs (Intel Xeon).", "r²SCAN+rVV10 potentials and edges of a bulk crystal in our DFT code, 2 runs (14 to 20 atoms): 4 to 10 s each on 16 vCPUs (AMD EPYC, Intel Xeon).", "HSE06 band edges of a bulk crystal in our DFT code (14 atoms): 11 s on 16 vCPUs (Intel Xeon).", "HSE06 band edges of a bulk crystal in our DFT code (20 atoms): 14 s on 60 vCPUs (Intel Xeon).", "r²SCAN+rVV10 relaxation of a slab in our DFT code, 5 runs (70 to 168 atoms): 85 to 1,247 s each on 16 vCPUs (Intel Xeon).", "r²SCAN+rVV10 single point of a slab in our DFT code, 5 runs (70 to 168 atoms): 54 to 286 s each on 16 vCPUs (Intel Xeon)."]}